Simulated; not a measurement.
{"formula": "Fr2Au2S3", "space_group": "C2/c", "property": "Bader charges", "method": {"name": "r²SCAN+rVV10, with Bader's analysis of the density", "program": "our DFT code", "known_error": "In our tests on over 100 crystals, our DFT code's and VASP's mean charges of an element differed by 0.01 e in the median, and by about 0.3 e at most, in perchlorates, where our DFT code's match a calculation with all the electrons."}, "notes": ["Sites are numbered by element in the order of the structure's list, and are given only where an element's atoms differ by 0.05 e or more.", "A Bader charge is not an oxidation state: in a salt it's usually smaller, and in an alloy it also counts how the atoms share the space.", "Our own script averages the atoms' charges, and gives any maximum of the density on a bond between two like atoms of a non-metal or metalloid to those atoms.", "The values leave out spin–orbit coupling.", "The remaining notes are on the crystal's structure and ground state.", "Nearly all the compounds of Fr from which the hull is built are copies of like elements' compounds, so a missing competing phase is likelier than usual.", "The gap in r²SCAN+rVV10 is typically 20 to 30% too narrow, by our tests."], "values": {"mean_charges_e": {"Fr": 0.82, "Au": -0.02, "S": -0.53}, "charges_of_unlike_sites_e": {"S1": -0.68, "S2": -0.46}, "mean_basin_volumes_Å3": {"Fr": 40.7, "Au": 28.2, "S": 27.6}}, "structure": {"cell": {"a": 9.569, "b": 12.974, "c": 7.114, "beta": 90.27}, "sites": [["Fr", "8f", 0.2311, 0.1001, 0.134], ["Au", "8f", 0.0611, 0.2944, 0.4597], ["S", "4e", 0, 0.4218, 0.25], ["S", "8f", 0.0954, 0.1624, 0.6722]], "relaxed_in": "r²SCAN+rVV10", "starting_structure": "a guess, made by putting other elements into another crystal's structure, with its cell estimated from like compounds, by learned potentials and a fit to DFT's volumes"}, "ground_state": {"method": "r²SCAN+rVV10", "program": "our DFT code", "energy_above_hull_meV_per_atom": 0, "magnetic_order": "none"}, "run_times": {"this_property": ["Our DFT code, r²SCAN+rVV10 single point with Bader charges (14 atoms, 90 k-points): 29 s on 16 vCPUs (Intel Xeon)."]}}